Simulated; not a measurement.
{"series": "Grain boundaries in WC (WC type): twins by 180° on planes through [1-210]", "what_changes": "twice the plane's angle to (0001)", "about": "These values are gathered from the members' own records, and the series may have further members that aren't given here. A pair of members is compared in the methods that have both. The methods disagree on it if two put it in opposite orders, each by more than any stated margin, and it's otherwise too close to tell if one is within that margin. Signs are counted likewise. A percentage is null where the mean size is within the margin. Agreement between methods doesn't show that they're right.", "quantities": [{"quantity": "the boundary's energy, in J/m²", "methods_and_checks": [{"for": ["25°, (10-15) twin boundary", "41°, (10-13) twin boundary", "49°, (20-25) twin boundary", "74°, (20-23) twin boundary", "80°, (30-34) twin boundary"], "about": "DFT at 0 K in the DFT code, on the lowest form that a search with potentials found, but for any that was set aside. r²SCAN relaxed it, and PBEsol and RPBE are single points, scaled to their own bulk volumes. The boundary has the crystal's own composition. The parted faces keep the boundary's repeat, or a small multiple of it, with no larger reconstruction, and may keep part of the boundary. A larger repeat or a further search may find a weaker cut. Our energies of conducting compounds' boundaries have no lab check, as we found no usable measurement."}, {"for": ["31°, (10-14) twin boundary", "59°, (10-12) twin boundary", "97°, (10-11) twin boundary", "113°, (40-43) twin boundary", "119°, (30-32) twin boundary", "132°, (20-21) twin boundary", "141°, (50-52) twin boundary", "147°, (30-31) twin boundary", "155°, (40-41) twin boundary"], "about": "DFT at 0 K in the DFT code, on the lowest form that a search with potentials found, but for any that was set aside. r²SCAN relaxed it, and PBEsol and RPBE are single points, scaled to their own bulk volumes. The boundary has the crystal's own composition. The parted faces keep the boundary's repeat, with no larger reconstruction, and may keep part of the boundary. A larger repeat or a further search may find a weaker cut. Our energies of conducting compounds' boundaries have no lab check, as we found no usable measurement."}], "members": [{"member": "25°, (10-15) twin boundary", "note": "Few or none of the search's random starts led straight to this form, so a lower one may well exist.", "r²SCAN": 3.392, "PBEsol": 3.44, "RPBE": 3.094}, {"member": "31°, (10-14) twin boundary", "note": "With all its atoms free, an earlier cleaved cell's thin grains or its second boundary changed. So the half of this one around that boundary was held, which can leave the work a few per cent high.", "r²SCAN": 3.278, "PBEsol": 3.285, "RPBE": 3.012}, {"member": "41°, (10-13) twin boundary", "r²SCAN": 2.813, "PBEsol": 2.776, "RPBE": 2.585}, {"member": "49°, (20-25) twin boundary", "note": "Few or none of the search's random starts led straight to this form, so a lower one may well exist. With all its atoms free, an earlier cleaved cell's thin grains or its second boundary changed. So the half of this one around that boundary was held, which can leave the work a few per cent high.", "r²SCAN": 2.906, "PBEsol": 2.918, "RPBE": 2.672}, {"member": "59°, (10-12) twin boundary", "r²SCAN": 2.43, "PBEsol": 2.373, "RPBE": 2.193}, {"member": "74°, (20-23) twin boundary", "r²SCAN": 3.346, "PBEsol": 3.302, "RPBE": 3.065}, {"member": "80°, (30-34) twin boundary", "note": "Few or none of the search's random starts led straight to this form, so a lower one may well exist.", "r²SCAN": 3.455, "PBEsol": 3.486, "RPBE": 3.172}, {"member": "97°, (10-11) twin boundary", "r²SCAN": 2.141, "PBEsol": 2.173, "RPBE": 1.932}, {"member": "113°, (40-43) twin boundary", "r²SCAN": 3.666, "PBEsol": 3.636, "RPBE": 3.348}, {"member": "119°, (30-32) twin boundary", "r²SCAN": 3.554, "PBEsol": 3.47, "RPBE": 3.246}, {"member": "132°, (20-21) twin boundary", "r²SCAN": 2.757, "PBEsol": 2.622, "RPBE": 2.501}, {"member": "141°, (50-52) twin boundary", "r²SCAN": 3.599, "PBEsol": 3.498, "RPBE": 3.276}, {"member": "147°, (30-31) twin boundary", "r²SCAN": 3.394, "PBEsol": 3.314, "RPBE": 3.078}, {"member": "155°, (40-41) twin boundary", "note": "Few or none of the search's random starts led straight to this form, so a lower one may well exist.", "r²SCAN": 3.264, "PBEsol": 3.291, "RPBE": 3.01}], "agreement": {"margin": 0.02, "all methods": {"on_each_member's_sign": {"agree": 14, "disagree": 0}, "on_each_pair's_order": {"agree": 84, "disagree": 0, "too_close_to_tell": 7}}, "PBEsol against r²SCAN": {"on_each_member's_sign": {"agree": 14, "disagree": 0}, "on_each_pair's_order": {"agree": 84, "disagree": 0, "too_close_to_tell": 7}, "mean_difference": -0.0294, "mean_absolute_difference_as_percent_of_the_mean_size": 1.6, "mean_absolute_difference_in_changes_between_members_as_percent_of_their_mean_size": 13.0}, "RPBE against r²SCAN": {"on_each_member's_sign": {"agree": 14, "disagree": 0}, "on_each_pair's_order": {"agree": 88, "disagree": 0, "too_close_to_tell": 3}, "mean_difference": -0.272, "mean_absolute_difference_as_percent_of_the_mean_size": 8.7, "mean_absolute_difference_in_changes_between_members_as_percent_of_their_mean_size": 8.5}}}, {"quantity": "the work of separation, in J/m²", "methods_and_checks": [{"for": ["25°, (10-15) twin boundary", "41°, (10-13) twin boundary", "49°, (20-25) twin boundary", "74°, (20-23) twin boundary", "80°, (30-34) twin boundary"], "about": "DFT at 0 K in the DFT code, on the lowest form that a search with potentials found, but for any that was set aside. r²SCAN relaxed it, and PBEsol and RPBE are single points, scaled to their own bulk volumes. The boundary has the crystal's own composition. The parted faces keep the boundary's repeat, or a small multiple of it, with no larger reconstruction, and may keep part of the boundary. A larger repeat or a further search may find a weaker cut. Our energies of conducting compounds' boundaries have no lab check, as we found no usable measurement."}, {"for": ["31°, (10-14) twin boundary", "59°, (10-12) twin boundary", "97°, (10-11) twin boundary", "113°, (40-43) twin boundary", "119°, (30-32) twin boundary", "132°, (20-21) twin boundary", "141°, (50-52) twin boundary", "147°, (30-31) twin boundary", "155°, (40-41) twin boundary"], "about": "DFT at 0 K in the DFT code, on the lowest form that a search with potentials found, but for any that was set aside. r²SCAN relaxed it, and PBEsol and RPBE are single points, scaled to their own bulk volumes. The boundary has the crystal's own composition. The parted faces keep the boundary's repeat, with no larger reconstruction, and may keep part of the boundary. A larger repeat or a further search may find a weaker cut. Our energies of conducting compounds' boundaries have no lab check, as we found no usable measurement."}], "members": [{"member": "25°, (10-15) twin boundary", "note": "Few or none of the search's random starts led straight to this form, so a lower one may well exist.", "r²SCAN": 5.26, "PBEsol": 5.7, "RPBE": 4.45}, {"member": "31°, (10-14) twin boundary", "note": "With all its atoms free, an earlier cleaved cell's thin grains or its second boundary changed. So the half of this one around that boundary was held, which can leave the work a few per cent high.", "r²SCAN": 5.55, "PBEsol": 5.97, "RPBE": 4.7}, {"member": "41°, (10-13) twin boundary", "r²SCAN": 6.04, "PBEsol": 6.62, "RPBE": 5.18}, {"member": "49°, (20-25) twin boundary", "note": "Few or none of the search's random starts led straight to this form, so a lower one may well exist. With all its atoms free, an earlier cleaved cell's thin grains or its second boundary changed. So the half of this one around that boundary was held, which can leave the work a few per cent high.", "r²SCAN": 6.2, "PBEsol": 6.71, "RPBE": 5.35}, {"member": "59°, (10-12) twin boundary", "r²SCAN": 6.79, "PBEsol": 7.34, "RPBE": 5.96}, {"member": "74°, (20-23) twin boundary", "r²SCAN": 5.03, "PBEsol": 5.54, "RPBE": 4.28}, {"member": "80°, (30-34) twin boundary", "note": "Few or none of the search's random starts led straight to this form, so a lower one may well exist.", "r²SCAN": 4.93, "PBEsol": 5.34, "RPBE": 4.2}, {"member": "97°, (10-11) twin boundary", "r²SCAN": 5.95, "PBEsol": 6.25, "RPBE": 5.17}, {"member": "113°, (40-43) twin boundary", "r²SCAN": 4.36, "PBEsol": 4.74, "RPBE": 3.7}, {"member": "119°, (30-32) twin boundary", "r²SCAN": 4.42, "PBEsol": 4.84, "RPBE": 3.74}, {"member": "132°, (20-21) twin boundary", "r²SCAN": 5.1, "PBEsol": 5.52, "RPBE": 4.33}, {"member": "141°, (50-52) twin boundary", "r²SCAN": 4.35, "PBEsol": 4.72, "RPBE": 3.64}, {"member": "147°, (30-31) twin boundary", "r²SCAN": 4.58, "PBEsol": 4.92, "RPBE": 3.86}, {"member": "155°, (40-41) twin boundary", "note": "Few or none of the search's random starts led straight to this form, so a lower one may well exist.", "r²SCAN": 4.74, "PBEsol": 4.95, "RPBE": 3.96}], "agreement": {"margin": 0.04, "all methods": {"on_each_member's_sign": {"agree": 14, "disagree": 0}, "on_each_pair's_order": {"agree": 86, "disagree": 0, "too_close_to_tell": 5}}, "PBEsol against r²SCAN": {"on_each_member's_sign": {"agree": 14, "disagree": 0}, "on_each_pair's_order": {"agree": 88, "disagree": 0, "too_close_to_tell": 3}, "mean_difference": 0.419, "mean_absolute_difference_as_percent_of_the_mean_size": 8.0, "mean_absolute_difference_in_changes_between_members_as_percent_of_their_mean_size": 12.8}, "RPBE against r²SCAN": {"on_each_member's_sign": {"agree": 14, "disagree": 0}, "on_each_pair's_order": {"agree": 88, "disagree": 0, "too_close_to_tell": 3}, "mean_difference": -0.77, "mean_absolute_difference_as_percent_of_the_mean_size": 14.7, "mean_absolute_difference_in_changes_between_members_as_percent_of_their_mean_size": 8.6}}}, {"quantity": "the excess volume, in Å³/Å²", "methods_and_checks": [{"for": ["25°, (10-15) twin boundary", "41°, (10-13) twin boundary", "49°, (20-25) twin boundary", "74°, (20-23) twin boundary", "80°, (30-34) twin boundary"], "about": "DFT at 0 K in the DFT code, on the lowest form that a search with potentials found, but for any that was set aside. r²SCAN relaxed it, and PBEsol and RPBE are single points, scaled to their own bulk volumes. The boundary has the crystal's own composition. The parted faces keep the boundary's repeat, or a small multiple of it, with no larger reconstruction, and may keep part of the boundary. A larger repeat or a further search may find a weaker cut. Our energies of conducting compounds' boundaries have no lab check, as we found no usable measurement."}, {"for": ["31°, (10-14) twin boundary", "59°, (10-12) twin boundary", "97°, (10-11) twin boundary", "113°, (40-43) twin boundary", "119°, (30-32) twin boundary", "132°, (20-21) twin boundary", "141°, (50-52) twin boundary", "147°, (30-31) twin boundary", "155°, (40-41) twin boundary"], "about": "DFT at 0 K in the DFT code, on the lowest form that a search with potentials found, but for any that was set aside. r²SCAN relaxed it, and PBEsol and RPBE are single points, scaled to their own bulk volumes. The boundary has the crystal's own composition. The parted faces keep the boundary's repeat, with no larger reconstruction, and may keep part of the boundary. A larger repeat or a further search may find a weaker cut. Our energies of conducting compounds' boundaries have no lab check, as we found no usable measurement."}], "members": [{"member": "25°, (10-15) twin boundary", "note": "Few or none of the search's random starts led straight to this form, so a lower one may well exist.", "r²SCAN": 0.39}, {"member": "31°, (10-14) twin boundary", "note": "With all its atoms free, an earlier cleaved cell's thin grains or its second boundary changed. So the half of this one around that boundary was held, which can leave the work a few per cent high.", "r²SCAN": 0.12}, {"member": "41°, (10-13) twin boundary", "r²SCAN": 0.07}, {"member": "49°, (20-25) twin boundary", "note": "Few or none of the search's random starts led straight to this form, so a lower one may well exist. With all its atoms free, an earlier cleaved cell's thin grains or its second boundary changed. So the half of this one around that boundary was held, which can leave the work a few per cent high.", "r²SCAN": 0.15}, {"member": "59°, (10-12) twin boundary", "r²SCAN": 0.14}, {"member": "74°, (20-23) twin boundary", "r²SCAN": 0.12}, {"member": "80°, (30-34) twin boundary", "note": "Few or none of the search's random starts led straight to this form, so a lower one may well exist.", "r²SCAN": 0.28}, {"member": "97°, (10-11) twin boundary", "r²SCAN": 0.24}, {"member": "113°, (40-43) twin boundary", "r²SCAN": 0.24}, {"member": "119°, (30-32) twin boundary", "r²SCAN": 0.13}, {"member": "132°, (20-21) twin boundary", "r²SCAN": -0.01}, {"member": "141°, (50-52) twin boundary", "r²SCAN": 0.16}, {"member": "147°, (30-31) twin boundary", "r²SCAN": 0.23}, {"member": "155°, (40-41) twin boundary", "note": "Few or none of the search's random starts led straight to this form, so a lower one may well exist.", "r²SCAN": 0.15}]}]}